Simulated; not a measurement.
{"formula": "Cs6Si2OS6", "space_group": "P2_1/c", "property": "Bader charges", "method": {"name": "r²SCAN+rVV10, with Bader's analysis of the density", "program": "our DFT code", "known_error": "In our tests on over 100 crystals, our DFT code's and VASP's mean charges of an element differed by 0.01 e in the median, and by about 0.3 e at most, in perchlorates, where our DFT code's match a calculation with all the electrons."}, "notes": ["A Bader charge is not an oxidation state: in a salt it's usually smaller, and in an alloy it also counts how the atoms share the space.", "Our own script averages the atoms' charges, and gives any maximum of the density on a bond between two like atoms of a non-metal or metalloid to those atoms.", "The remaining notes are on the crystal's structure and ground state.", "The gap in r²SCAN+rVV10 is typically 20 to 30% too narrow, by our tests."], "values": {"mean_charges_e": {"Cs": 0.8, "Si": 2.87, "O": -1.72, "S": -1.47}, "mean_basin_volumes_Å3": {"Cs": 37.8, "Si": 4.9, "O": 16.7, "S": 36.9}}, "structure": {"cell": {"a": 9.161, "b": 12.497, "c": 8.968, "beta": 111.08}, "sites": [["Cs", "4e", 0.0543, 0.2213, 0.6998], ["Cs", "4e", 0.2685, 0.5602, 0.2687], ["Cs", "4e", 0.4951, 0.1719, 0.4957], ["Si", "4e", 0.1748, 0.5105, 0.6396], ["O", "2a", 0, 0, 0], ["S", "4e", 0.1566, 0.0176, 0.3664], ["S", "4e", 0.2508, 0.6692, 0.6217], ["S", "4e", 0.3176, 0.1079, 0.089]], "relaxed_in": "r²SCAN+rVV10", "starting_structure": "a guess, made by putting other elements into another crystal's structure, and relaxing or resizing it with learned potentials"}, "ground_state": {"method": "r²SCAN+rVV10", "program": "our DFT code", "energy_above_hull_meV_per_atom": 0, "magnetic_order": "none"}, "run_times": {"this_property": ["Our DFT code, r²SCAN+rVV10 single point with Bader charges (30 atoms, 48 k-points): 46 s on 16 vCPUs (Intel Xeon)."]}}